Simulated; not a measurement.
{"formula": "SrNiAuSn2", "space_group": "P4/nmm", "property": "Bader charges", "method": {"name": "r²SCAN, with Bader's analysis of the density", "program": "our DFT code", "known_error": "In our tests on over 100 crystals, our DFT code's and VASP's mean charges of an element differed by 0.01 e in the median, and by about 0.3 e at most, in perchlorates, where our DFT code's match a calculation with all the electrons."}, "notes": ["Sites are numbered by element in the order of the structure's list, and are given only where an element's atoms differ by 0.05 e or more.", "A Bader charge is not an oxidation state: in a salt it's usually smaller, and in an alloy it also counts how the atoms share the space.", "Our own script averages the atoms' charges, and gives any maximum of the density on a bond between two like atoms of a non-metal or metalloid to those atoms.", "Electrons between the atoms, as in an electride, count as an atom's unless the density has a maximum there.", "The values leave out spin–orbit coupling."], "structure": {"origin_choice": 2, "cell": {"a": 4.633, "c": 10.482}, "sites": [["Sr", "2c", 0.25, 0.25, 0.2472], ["Ni", "2c", 0.25, 0.25, 0.6106], ["Au", "2a", 0.75, 0.25, 0], ["Sn", "2b", 0.75, 0.25, 0.5], ["Sn", "2c", 0.25, 0.25, 0.8496]], "relaxed_in": "r²SCAN", "starting_structure": "a guess, made by putting other elements into a known structure and scaling its cell"}, "values": {"mean_charges_e": {"Sr": 1.4, "Ni": -0.63, "Au": -0.85, "Sn": 0.04}, "charges_of_unlike_sites_e": {"Sn1": -0.06, "Sn2": 0.14}, "mean_basin_volumes_Å3": {"Sr": 19.1, "Ni": 18.2, "Au": 25.8, "Sn": 24.8}}, "ground_state": {"method": "r²SCAN", "program": "our DFT code", "energy_above_hull_meV_per_atom": 58, "magnetic_order": "none"}, "run_times": {"this_property": ["Our DFT code, r²SCAN single point with Bader charges (10 atoms, 384 k-points): 25 s on 4 vCPUs (AMD EPYC)."]}}